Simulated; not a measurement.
{"formula": "Bi6HfO8(PO4)2", "space_group": "C2", "property": "effective masses", "method": {"name": "r²SCAN without spin–orbit coupling or phonons, as the bare bands' conductivity masses, averaged over each edge's carriers at 300 K", "program": "The DFT code and BoltzTraP2 26.3.1"}, "notes": ["A carrier's mass is the harmonic mean over directions.", "The distance to the next band is the least at one k-point, among the states within 0.1 eV of the edge.", "Spin–orbit coupling on its heavy atoms can change the masses markedly.", "Coordinates of k are in the reciprocal axes of the conventional cell.", "The remaining notes are on the crystal's structure and ground state.", "With spin–orbit coupling a gap in r²SCAN is usually too narrow, so it needn't be nearer the real one than the gap without."], "caution": "Some of these results are doubtful; see the notes after them.", "values": {"electron_mass_mₑ": 0.57, "electron_masses_by_direction_mₑ": {"at 5° from the normal to the ab plane": 0.4, "along b": 0.42, "at 5° from a": 3.0}, "electron_density_of_states_mass_mₑ": 0.73, "effective_density_of_conduction_states_at_300_K_per_cm3": 1.6e+19, "conduction_bottom_at": "Γ", "distance_to_the_next_conduction_band_eV": 0.46, "hole_mass_mₑ": 3.9, "hole_masses_by_direction_mₑ": {"at 10° from the normal to the ab plane": 2.0, "at 10° from a": 7.5, "along b": 8.3}, "hole_density_of_states_mass_mₑ": 5.6, "effective_density_of_valence_states_at_300_K_per_cm3": 3.4e+20, "valence_top_at": "Γ", "distance_to_the_next_valence_band_eV": 0.06}, "structure": {"cell": {"a": 15.581, "b": 5.458, "c": 11.429, "beta": 132.78}, "sites": [["Bi", "4c", 0.0089, 0, 0.3503], ["Bi", "4c", 0.1654, 0.4974, 0.6786], ["Bi", "4c", 0.1799, 0.5556, 0.0174], ["Hf", "2a", 0, 0.9827, 0], ["P", "4c", 0.1326, 0.4794, 0.2774], ["O", "2b", 0, 0.2493, 0.5], ["O", "2b", 0, 0.7638, 0.5], ["O", "4c", 0.0507, 0.6972, 0.166], ["O", "4c", 0.0683, 0.2427, 0.172], ["O", "4c", 0.1383, 0.4644, 0.4144], ["O", "4c", 0.1465, 0.7367, 0.8189], ["O", "4c", 0.1474, 0.2304, 0.8142], ["O", "4c", 0.1529, 0.9294, 0.058], ["O", "4c", 0.2486, 0.5017, 0.318]], "relaxed_in": "r²SCAN", "starting_structure": "a guess, made by putting other elements into another crystal's structure, and relaxing or resizing it with learned potentials"}, "ground_state": {"method": "r²SCAN", "program": "dft", "energy_above_hull_meV_per_atom": 0, "magnetic_order": "none"}, "notes_on_the_results": {"notes": ["With spin–orbit coupling the conduction bottom is at a point near k = (0.92, 0, −0.5), so the electrons' masses may differ from these.", "The remaining notes are on the crystal's structure and ground state.", "Without spin–orbit coupling, a wide gap in r²SCAN of an oxide of Bi is typically within about 10% of the measured edge of absorption."], "on_the_method": {"known_error": "We have no test on bands as narrow as its holes', whose masses depend strongly on the functional, and whose real carriers often hop as small polarons."}}, "run_times": {"this_property": ["r²SCAN single point with band energies, 6 runs (25 atoms, 24 k-points): from 31 s (bands at 99 k-points) to 1.9 min (bands at 320 k-points) on 16 vCPUs (AMD EPYC), summing to 5.9 min.", "BoltzTraP2, band interpolation and Boltzmann transport (25 atoms, 5 bands, 660 irreducible k-points): 21 s on 4 vCPUs (Intel Xeon).", "Together these used 96 vCPU-minutes."]}}